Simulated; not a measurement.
{"property": "energy of slip along a plane", "host": "CuPd", "host_structure": "B2", "slip": "slip by [0 0 1] on (1 0 0)", "series": ["The slip by [0 0 1] on (1 0 0) in B2 crystals", "Slip in B2 CuPd"], "definition": "It's the generalised stacking-fault energy: the excess over the perfect crystal, for each unit of area, as the crystal above a plane slips on that below. Its highest value is the unstable fault energy, and isn't a dislocation's Peierls barrier. On the straight path the atoms and the cell relax only along the normal. Its second half mirrors its first. No atom relaxes along the vector, and the plane keeps its smallest cell, so a lower route may exist.", "method": "r²SCAN in our DFT code, with plane waves and PAW, in a leaning periodic cell of 14 atoms with no vacuum, and one slip plane in its 21 Å. The learned potential PET-MAD mapped 121 shifts, up to 1.0 Å to either side of the straight path. It found no route over 4% lower, and r²SCAN's top fell by under 2% when it was shaken and freed sideways. The plane waves faded out smoothly about a cutoff of 450 eV, with Gaussian smearing of 0.2 eV, and energies are taken to zero width. It was relaxed on 11×11×2 (generalised) k-points, and its energy is on 19×19×2 (generalised). Our DFT code's search for lower electronic states ran on each final structure, and included magnetic ones. PBEsol, RPBE and LDA repeated the highest points as single points on r²SCAN's structures, at 360, 360 and 360 eV. The structures were scaled by 0.994 for PBEsol, 1.022 for RPBE and 0.983 for LDA, which brings the pure host to that functional's own volume. As one of a random few per cent, r²SCAN's single points were repeated in VASP 6.6.1, at 520 eV and from our DFT code's moments, on the coarser mesh and with our DFT code's change to the finer one added. There is no spin–orbit coupling, and no vibration or temperature. Neighbours are listed out to 3.15 Å, or to 1.22 times the nearest one's distance if that is more.", "known_errors": "The energy of slip hasn't been checked against measurements. Cells half as long again moved six curves' tops by 0.3% on average. A search on a wider grid, with about four times the points, found no lower unbroken path for any of 20 curves drawn at random.", "geometry_r2SCAN": {"vector_in_the_printed_cells_ang": [0.0, -2.98, 0.0], "its_length_ang": 2.98, "gap_between_the_atomic_planes_ang": 1.49}, "straight_path": {"highest_energy_mJ_per_m2": {"r2SCAN": 1229, "PBEsol": 1385, "RPBE": 1064, "LDA": 1454, "r2SCAN in VASP": 1221}, "agreement": "The methods agree on the sign. They span 390, or 31% of their mean size.", "its_share_of_the_vector": 0.5, "steepest_slope_r2SCAN_GPa": 14.92, "curve_r2SCAN": {"share_of_the_vector": [0.1, 0.2, 0.3, 0.4, 0.5], "energy_mJ_per_m2": [242, 674, 996, 1172, 1229], "restoring_stress_GPa": [13.89, 13.33, 8.22, 3.75, 0.0], "expansion_along_the_normal_ang": [0.07, 0.21, 0.35, 0.44, 0.46], "shortest_distance_across_the_plane_ang": ["Cu–Pd 2.48", "Cu–Pd 2.47", "Cu–Pd 2.48", "Cu–Pd 2.50", "Cu–Pd 2.50"]}, "at_the_highest_point_r2SCAN": {"on_the_coarser_mesh_mJ_per_m2": 1219, "nearest_inequivalent_atoms": [{"element": "Cu", "height_ang": -3.95, "neighbours_ang": "8 Pd at 2.582, 1 Cu at 2.941, 5 Cu at 2.980", "bader_charge_e": 0.25}, {"element": "Pd", "height_ang": -2.45, "neighbours_ang": "4 Cu at 2.557, 4 Cu at 2.582, 5 Pd at 2.980", "bader_charge_e": -0.26}, {"element": "Cu", "height_ang": -1.01, "neighbours_ang": "2 Pd at 2.503, 4 Pd at 2.557, 1 Cu at 2.941, 4 Cu at 2.980", "bader_charge_e": 0.23}, {"element": "Pd", "height_ang": 1.01, "neighbours_ang": "2 Cu at 2.503, 4 Cu at 2.571, 1 Pd at 2.961, 4 Pd at 2.980", "bader_charge_e": -0.22}, {"element": "Cu", "height_ang": 2.48, "neighbours_ang": "4 Pd at 2.571, 4 Pd at 2.579, 5 Cu at 2.980", "bader_charge_e": 0.26}, {"element": "Pd", "height_ang": 3.97, "neighbours_ang": "8 Cu at 2.580, 1 Pd at 2.961, 5 Pd at 2.980", "bader_charge_e": -0.25}], "cell_ang": [[2.98, 0.0, 0.0], [0.0, 2.98, 0.0], [0.0, -1.49, 21.321]], "atoms_ang": ["Pd 1.490 1.490 0.687", "Cu 0.000 0.000 2.175", "Pd 1.490 1.490 3.666", "Cu 0.000 0.000 5.156", "Pd 1.490 1.490 6.648", "Cu 0.000 0.000 8.096", "Pd 1.490 0.000 10.108", "Cu 0.000 1.490 11.581", "Pd 1.490 0.000 13.069", "Cu 0.000 1.490 14.559", "Pd 1.490 0.000 16.049", "Cu 0.000 1.490 17.539", "Pd 1.490 0.000 19.029", "Cu 0.000 1.490 20.518"]}}, "perfect_crystal_r2SCAN": {"space_group": "Pm-3m (221)", "unstrained_cell_to_which_the_indices_refer": {"a_ang": 2.98, "b_ang": 2.98, "c_ang": 2.98, "alpha": 90.0, "beta": 90.0, "gamma": 90.0}, "bulk_modulus_at_fixed_shape_and_sites_GPa": 173, "atoms": [{"element": "Pd", "neighbours_ang": "8 Cu at 2.581, 6 Pd at 2.980", "bader_charge_e": -0.25}, {"element": "Cu", "neighbours_ang": "8 Pd at 2.581, 6 Cu at 2.980", "bader_charge_e": 0.25}]}, "run_times": ["r²SCAN relaxation of the perfect crystal, in our DFT code (2 atoms): 21 s on 8 vCPUs (AMD EPYC).", "a search of paths of slip on the learned potential PET-MAD (8 atoms): 19 s on 16 vCPUs (AMD EPYC).", "r²SCAN single points of the perfect crystal, in our DFT code (14 atoms): 252 s on 8 vCPUs (Intel Xeon).", "r²SCAN relaxations and single points along a slip, in our DFT code, 2 runs (14 atoms): 347 to 1,133 s each on 16 vCPUs (AMD EPYC 9755).", "PBEsol search for the perfect crystal's volume, in our DFT code (2 atoms): 13 s on 8 vCPUs (AMD EPYC 9755).", "PBEsol single points on r²SCAN's structures, in our DFT code (14 atoms): 94 s on 16 vCPUs (Intel Xeon).", "RPBE search for the perfect crystal's volume, in our DFT code (2 atoms): 22 s on 8 vCPUs (AMD EPYC 9755).", "RPBE single points on r²SCAN's structures, in our DFT code (14 atoms): 123 s on 16 vCPUs (Intel Xeon).", "LDA search for the perfect crystal's volume, in our DFT code (2 atoms): 9 s on 8 vCPUs (AMD EPYC 9755).", "LDA single points on r²SCAN's structures, in our DFT code (14 atoms): 156 s on 16 vCPUs (Intel Xeon)."]}